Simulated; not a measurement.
{"property": "nucleation of a metal on a surface: a small cluster, flat against heaped", "metal": "Mo", "atoms": 5, "substrate": "bare Si(100), with buckled dimers (p(2×2))", "series": ["Mo clusters on bare Si(100), with buckled dimers (p(2×2)), by the number of atoms", "Clusters of 5 atoms on bare Si(100), with buckled dimers (p(2×2)), by the metal", "Clusters of 5 Mo atoms, by the substrate"], "slab": "The slab was cut from the bulk crystal, with 7 atomic layers and an H-capped back. The lowest 2 layers and their H are held. Its cell has 72 atoms. The p(2×2) buckling stands in for the real face's closely related c(4×2).", "method": "Plane-wave PAW DFT, with a dipole correction, a 2×2 k-mesh shifted off Γ and 0.03 eV of Gaussian smearing, from which the energies are extrapolated to none. r²SCAN+rVV10 (cutoff 510 eV) chose the structures. PBEsol (510 eV) and rev-vdW-DF2 (510 eV) relaxed those again wherever they give a value, with no wider search. All are on r²SCAN+rVV10's lattice. In the DFT code each final energy had a search for lower electronic states with collinear spins, which doesn't try every magnetic order. There is no spin–orbit, zero-point or thermal term, and no vibrations were calculated. The free atom is in each method's lowest state, which needn't be the real atom's.", "search": "The learned potentials PET-MAD-S v1.6.0 and PET-OMat-S v1.0.0 (with D3) and a third one relaxed 630 random, grown and altered starts, some of them as deep as the lone adatom, and any that split or came within 4.3 Å of its periodic image was dropped. r²SCAN+rVV10 at 450 eV on a 1×1 k-mesh shifted off Γ began to relax 35 of their low structures, and went on with 8, of which 5 had the full settings. A potential also chose some of the relaxations' steps, but every structure here ends on DFT's own forces (at most 0.06 eV/Å, or 0.08 in the other relaxed methods).", "definitions": "A cluster is heaped if an atom sits on top of others, or stands over 1.2 Å above one and clearly further from the slab, so an upright one counts. Any other is called flat, and can be tilted, puckered or even three-dimensional. Either may be a saddle. One under which a bond of the slab has parted counts apart, as reacted. Reactions, alloying and defects weren't searched for. But for their difference, the energies are of the lower of flat and heaped, and a positive binding is a gain.", "known_errors": "This method missed our own marks against measurements. In r²SCAN+rVV10, dimers' binding on metals had a median error of 47% (0.09 eV; always guessing the measured median gives 34%), too strong in 6 of 14, with the right sign in 10 of 11 changes over 0.1 eV. Lone atoms' binding, nearly all on metals, had a median error of 26% (0.53 eV; always guessing the measured median gives 15%), too strong in 21 of 26, with the right sign in 48 of 62 changes over 0.1 eV. Whether the flat cluster of six is the lower gave the observed wetting in 50 of 59 pairs, and wrongly said 'wets' in 9 and 'does not wet' in 0, while guessing that metals alone are wetted gets 50. No nitride, silica or passivated face was among these. A search of twice the effort from another seed, on 25 random pairs of this sort, ended over 0.1 eV lower for 8 of 129 structures and as much higher for 1 (by at most 1.2 eV, or 11% of that one's binding against free atoms). It found 6 forms that the first hadn't, and missed 3. With a denser mesh (and a metal one layer thicker) or a wider sheet, the binding per atom of 12 clusters of four against free atoms moved by at most 0.09 eV (2%). Heaped less flat moved by at most 0.11 eV (10% of its mean size), but for one case whose new search missed the lowest heap, by 2.0 eV.", "doubts": ["Some of these results are doubtful; see the notes after them."], "note": "Its flat form's atoms differ in height by 1.8 Å, so that form isn't a level layer.", "energies_eV": {"heaped less flat, for the whole cluster (positive if flat is lower)": {"r²SCAN+rVV10": -0.06, "PBEsol": -0.37}, "binding per atom, against lone adatoms": {"r²SCAN+rVV10": 0.58, "PBEsol": 0.33, "rev-vdW-DF2": 0.49}, "binding of the last atom, against a lone adatom": {"r²SCAN+rVV10": 0.34}, "energy per atom over the bulk metal": {"r²SCAN+rVV10": 1.31, "PBEsol": 1.18, "rev-vdW-DF2": 1.29}, "binding per atom, against free atoms": {"r²SCAN+rVV10": 4.67, "PBEsol": 5.94, "rev-vdW-DF2": 5.47}, "binding against two clusters, of 3 and 2 atoms": {"r²SCAN+rVV10": 0.71, "PBEsol": 1.46, "rev-vdW-DF2": 1.17}}, "agreement_on_the_sign": {"heaped less flat, for the whole cluster (positive if flat is lower)": "all 2 methods agree", "binding per atom, against lone adatoms": "all 3 methods agree"}, "changes_of_form": ["In rev-vdW-DF2 the flat cluster reacted with the surface."], "reacted_over_the_lowest_intact_in_r²SCAN+rVV10_eV": -1.63, "structures_in_r²SCAN+rVV10": {"surface_cell_ang": [[10.87, 0.0], [0.0, 10.87]], "flat": {"shape": "three-dimensional", "raised_atoms": 0, "distances_between_neighbours_ang": [2.26, 2.34, 2.65, 2.68, 2.71, 2.76, 3.15], "each_atom's_nearest_in_the_slab_ang": ["Si 2.50, Si 2.50, Si 2.63", "Si 2.50, Si 2.56, Si 2.59", "Si 2.61, Si 2.74, Si 2.76, Si 2.81, Si 2.90", "Si 2.48, Si 2.64, Si 2.68, Si 2.73, Si 2.81", "Si 2.34, Si 2.46"], "heights_over_the_clean_slab's_highest_atom_but_H_ang": [0.73, 0.7, -0.87, -1.1, 0.69], "largest_move_of_a_slab_atom_but_H_ang": 1.01, "bader_charge_e": 1.35, "atoms'_Hirshfeld_moments_muB": [0.1, 0.4, 0.0, 0.2, -0.1], "moment_of_the_cell_muB": 0.0, "highest_filled_and_lowest_empty_level_on_the_mesh_from_the_vacuum_eV": [-4.57, -4.16], "binding_within_the_cluster_lifted_off_and_frozen_eV": 8.34, "binding_of_that_frozen_cluster_to_the_slab_eV": 14.97, "distance_to_its_periodic_image_ang": 7.0, "atoms_from_its_middle_ang": ["Mo -1.15 0.14 0.70", "Mo 0.53 -1.48 0.67", "Mo 0.95 0.75 -0.90", "Mo -1.39 -1.80 -1.13", "Mo 1.06 2.38 0.66"], "nearest_slab_atoms_ang": ["Si -1.18 2.68 0.01", "Si 1.11 3.40 -1.58", "Si -0.17 -0.82 -3.06", "Si -3.42 -0.19 -0.30", "Si 2.86 -1.19 -0.20", "Si -1.53 0.77 -1.70", "Si 1.20 -2.20 -1.69", "Si 0.23 -3.90 -0.20", "Si 2.52 1.92 -2.85", "Si 1.90 4.97 0.02", "Si -3.02 -3.57 -2.72", "Si -4.39 -2.06 -1.48", "Si 3.94 0.55 -1.47", "Si -1.69 -2.22 -4.21", "Si -1.59 -4.95 -1.39"]}, "heaped": {"shape": "three-dimensional", "raised_atoms": 2, "distances_between_neighbours_ang": [2.26, 2.37, 2.67, 2.69, 2.73, 2.74, 2.96], "each_atom's_nearest_in_the_slab_ang": ["Si 2.41, Si 2.48, Si 2.49, Si 2.73, Si 2.75", "Si 2.49, Si 2.63, Si 2.67, Si 2.68, Si 2.73, Si 2.86", "Si 2.45, Si 2.46, Si 2.49", "Si 2.50, Si 2.50, Si 2.65, Si 2.66, Si 2.72", "Si 2.47, Si 2.48, Si 2.52"], "heights_over_the_clean_slab's_highest_atom_but_H_ang": [-1.52, -1.16, 0.57, -0.23, 0.58], "largest_move_of_a_slab_atom_but_H_ang": 0.85, "bader_charge_e": 1.42, "atoms'_Hirshfeld_moments_muB": [-0.1, 0.2, 0.2, 0.3, 0.3], "moment_of_the_cell_muB": 2.0, "highest_filled_and_lowest_empty_level_on_the_mesh_from_the_vacuum_eV": [-4.7, -4.39], "binding_within_the_cluster_lifted_off_and_frozen_eV": 8.3, "binding_of_that_frozen_cluster_to_the_slab_eV": 15.07, "distance_to_its_periodic_image_ang": 8.0, "atoms_from_its_middle_ang": ["Mo 0.52 0.52 -1.17", "Mo -1.53 -1.59 -0.81", "Mo -1.25 0.44 0.92", "Mo 1.81 1.85 0.12", "Mo 0.45 -1.22 0.93"], "nearest_slab_atoms_ang": ["Si -0.64 -0.63 -2.93", "Si -3.53 0.02 0.14", "Si -0.74 2.77 0.29", "Si 0.06 -3.52 0.15", "Si -1.90 0.99 -1.42", "Si 2.75 -0.64 0.22", "Si 1.00 -1.91 -1.42", "Si 1.01 3.99 -0.88", "Si 2.37 2.21 -2.29", "Si 4.03 1.00 -1.05", "Si 0.95 0.88 -3.84", "Si -3.22 -3.32 -2.34", "Si -4.52 -1.75 -1.10", "Si -1.68 -4.63 -1.07", "Si -2.03 -2.07 -3.99"]}, "reacted": {"shape": "planar", "distances_between_neighbours_ang": [3.03, 3.07, 3.11, 3.18], "each_atom's_nearest_in_the_slab_ang": ["Si 2.40, Si 2.47, Si 2.48, Si 2.54, Si 2.57", "Si 2.41, Si 2.42, Si 2.43, Si 2.52, Si 2.55, Si 2.56", "Si 2.41, Si 2.44, Si 2.48, Si 2.51", "Si 2.34, Si 2.49, Si 2.53, Si 2.54, Si 2.67", "Si 2.40, Si 2.41, Si 2.48, Si 2.53, Si 2.53, Si 2.56"], "heights_over_the_clean_slab's_highest_atom_but_H_ang": [-0.26, -0.29, 0.23, -0.25, -0.38], "slab_bonds_parted": {"Si–Si": 7}, "largest_move_of_a_slab_atom_but_H_ang": 2.14, "bader_charge_e": 1.35, "atoms'_Hirshfeld_moments_muB": [0.1, 0.0, -0.8, 0.1, 0.1], "moment_of_the_cell_muB": -1.0, "work_function_eV": 4.72, "distance_to_its_periodic_image_ang": 4.7, "atoms_from_its_middle_ang": ["Mo -0.08 -3.03 -0.07", "Mo -3.04 -0.07 -0.10", "Mo -0.06 0.11 0.42", "Mo 3.00 -0.11 -0.06", "Mo 0.17 3.10 -0.19"], "nearest_slab_atoms_ang": ["Si 4.22 -1.51 -1.49", "Si -0.35 5.40 0.27", "Si 1.22 -4.64 -1.29", "Si -5.43 0.02 0.11", "Si 1.21 1.12 -1.36", "Si -1.79 1.92 0.54", "Si -3.65 1.92 -1.34", "Si -1.15 -1.18 -1.33", "Si 1.51 -1.64 1.22", "Si -1.91 3.68 -1.40", "Si -0.09 2.75 -2.68", "Si 2.62 2.39 0.06", "Si -2.58 -2.58 0.01", "Si -2.77 -0.03 -2.63", "Si 0.01 -2.83 -2.63", "Si 2.71 -0.03 -2.72", "Si 2.84 -3.06 -0.16"]}}, "lone_adatom": {"binding_against_the_free_atom_eV": {"r²SCAN+rVV10": 4.1, "PBEsol": 5.61, "rev-vdW-DF2": 4.98}, "in_r²SCAN+rVV10": {"each_atom's_nearest_in_the_slab_ang": ["Si 2.38, Si 2.38, Si 2.41, Si 2.41, Si 2.50, Si 2.50"], "heights_over_the_clean_slab's_highest_atom_but_H_ang": [0.08], "largest_move_of_a_slab_atom_but_H_ang": 0.54, "bader_charge_e": 0.29, "atoms'_Hirshfeld_moments_muB": [1.1], "moment_of_the_cell_muB": 2.0, "highest_filled_and_lowest_empty_level_on_the_mesh_from_the_vacuum_eV": [-4.81, -4.6]}}, "free_atom's_unpaired_electrons": {"r²SCAN+rVV10": 6.0, "PBEsol": 6.0, "rev-vdW-DF2": 6.0, "HSE06+D3(BJ)": 6.0}, "bulk_metal_cohesive_energy_eV": {"r²SCAN+rVV10": 5.99, "PBEsol": 7.12, "rev-vdW-DF2": 6.76}, "clean_slab_in_r²SCAN+rVV10": {"band_edges_from_the_vacuum_on_a_2x2_mesh_through_Gamma_eV": [-5.36, -4.98]}, "other_runs": "Those of the lone adatom, the clean slab and the other references are in this pair's record of two atoms, and each smaller cluster's in its own.", "notes_on_the_results": {"doubts": ["An atom of the flat cluster of 4 lies 0.9 Å below the slab's highest atom but H, and so in the surface or a hollow of it.", "An atom of the heaped cluster of 4 lies 1.2 Å below the slab's highest atom but H, and so in the surface or a hollow of it.", "An atom of the flat cluster lies 1.1 Å below the slab's highest atom but H, and so in the surface or a hollow of it.", "An atom of the heaped cluster lies 1.5 Å below the slab's highest atom but H, and so in the surface or a hollow of it.", "The lone adatom is only metastable. A separate search found one that stretches or opens a bond of the surface, and is more strongly bound by 1.54 eV in r²SCAN+rVV10 (27% of its binding).", "With 2, 3, 4 and 5 Mo a reacted structure lies lower in r²SCAN+rVV10, so the intact ones that the energies use are only metastable.", "The program questioned the state or energy of the lone adatom in HSE06+D3(BJ) (changed_filling, dispersion_reference_change), the flat cluster of 4 in HSE06+D3(BJ) (dispersion_reference_change) and the clean slab in HSE06+D3(BJ) (dispersion_reference_change)."]}, "run_times": ["relaxations with a learned potential, and not DFT, 5 runs (77 atoms): 1 to 22 s each on one shared H100.", "search for a cluster's structures on the learned potential PET-MAD-S v1.6.0 (77 atoms): 1,165 s on 8 vCPUs (AMD EPYC).", "search for a cluster's structures on the learned potential PET-OMat-S v1.0.0 (77 atoms): 842 s on 8 vCPUs (AMD EPYC).", "r²SCAN+rVV10 points of a first look at a cluster, in the DFT code, 12 runs (77 atoms): 181 to 401 s each on 8 vCPUs (AMD EPYC).", "r²SCAN+rVV10 points of a first look at a cluster (first steps chosen on PET-OMat-S v1.0.0, corrected to them), in the DFT code, 6 runs (77 atoms): 195 to 327 s each on 8 vCPUs (AMD EPYC).", "r²SCAN+rVV10 points of a first look at a cluster (first steps chosen on PET-MAD-S v1.6.0, corrected to them), in the DFT code, 8 runs (77 atoms): 212 to 420 s each on 8 vCPUs (AMD EPYC).", "r²SCAN+rVV10 points that relax a cluster (first steps chosen on PET-MAD-S v1.6.0, corrected to them), in the DFT code, 3 runs (77 atoms): 145 to 516 s each on 8 vCPUs (AMD EPYC).", "r²SCAN+rVV10 points that relax a cluster (first steps chosen on PET-OMat-S v1.0.0, corrected to them), in the DFT code, 3 runs (77 atoms): 326 to 423 s each on 8 vCPUs (AMD EPYC).", "r²SCAN+rVV10 points that relax a cluster, with the search for lower states (first steps chosen on PET-MAD-S v1.6.0, corrected to them), in the DFT code, 2 runs (77 atoms): 533 to 991 s each on 16 vCPUs (AMD EPYC).", "r²SCAN+rVV10 points that relax a cluster, with the search for lower states (first steps chosen on PET-OMat-S v1.0.0, corrected to them), in the DFT code, 2 runs (77 atoms): 755 to 815 s each on 16 vCPUs (AMD EPYC).", "search for a cluster's structures at the lone adatom's depth, on the learned potential PET-MAD-S v1.6.0, 2 runs (77 atoms): 134 to 154 s each on 16 vCPUs (AMD EPYC, Intel Xeon).", "search for a cluster's structures at the lone adatom's depth, on the learned potential PET-OMat-S v1.0.0, 2 runs (77 atoms): 76 to 134 s each on 16 vCPUs (Intel Xeon).", "r²SCAN+rVV10 points of a first look at a cluster (first steps chosen on PET-MAD-S v1.6.0, corrected to them), in the DFT code, 4 runs (77 atoms): 25 to 43 s each on one H100.", "r²SCAN+rVV10 points of a first look at a cluster (first steps chosen on PET-OMat-S v1.0.0, corrected to them), in the DFT code, 5 runs (77 atoms): 21 to 31 s each on one H100.", "r²SCAN+rVV10 points that relax a cluster (first steps chosen on PET-MAD-S v1.6.0, corrected to them), in the DFT code (77 atoms): 26 s on one H100.", "r²SCAN+rVV10 points that relax a cluster (first steps chosen on PET-OMat-S v1.0.0, corrected to them), in the DFT code (77 atoms): 32 s on one H100.", "r²SCAN+rVV10 points that relax a cluster, with the search for lower states (first steps chosen on PET-MAD-S v1.6.0, corrected to them), in the DFT code (77 atoms): 38 s on one H100.", "PBEsol points that relax a cluster, with the search for lower states (first steps chosen on PET-MAD-S v1.6.0, corrected to them), in the DFT code (77 atoms): 290 s on 16 vCPUs (AMD EPYC).", "rev-vdW-DF2 points that relax a cluster, with the search for lower states (first steps chosen on PET-MAD-S v1.6.0, corrected to them), in the DFT code (77 atoms): 244 s on 16 vCPUs (AMD EPYC).", "r²SCAN+rVV10 single points of a cluster lifted off its slab, with the search for lower states, in the DFT code, 2 runs (5 atoms): 267 to 400 s each on 8 vCPUs (AMD EPYC).", "PBEsol points that relax a cluster, with the search for lower states (first steps chosen on PET-OMat-S v1.0.0, corrected to them), in the DFT code (77 atoms): 378 s on 16 vCPUs (AMD EPYC).", "rev-vdW-DF2 points that relax a cluster, with the search for lower states (first steps chosen on PET-OMat-S v1.0.0, corrected to them), in the DFT code (77 atoms): 327 s on 16 vCPUs (AMD EPYC)."]}